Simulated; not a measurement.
{"series": "Local modes of N_S in bulk 2H-MoS₂, by charge", "what_changes": "the charge", "about": "These values are gathered from the members' own records, and the series may have further members that aren't given here. A pair of members is compared in the methods that have both. The methods disagree on it if two put it in opposite orders, each by more than any stated margin, and it's otherwise too close to tell if one is within that margin. Signs are counted likewise. A percentage is null where the mean size is within the margin. Agreement between methods doesn't show that they're right.", "quantities": [{"quantity": "the harmonic wavenumber of the highest local vibrational mode of the defect's light atoms and their neighbours, in cm⁻¹", "methods_and_checks": ["Plane-wave PAW DFT in VASP, by finite displacements, in cells of 64 to 224 sites. Each method relaxes the defect itself, on one fixed lattice. A mode counts as local only outside the host's phonon bands, so a defect with none may still vibrate faster than one whose mode lies in a gap between them. Another method's value is for the mode that is highest in r²SCAN, though it may not be that method's own highest. It's r²SCAN's value times their ratio, which may be from a smaller cell or fewer k-points. A small v is a vacancy. For modes of heavier atoms, r²SCAN passed a check against 45 measured lines in semiconductors, with none in an oxide. It found no mode for one. Its harmonic values of the rest were 2.0% off on average and 9% at worst, and its changes between defects in one host were 8% off, with the right sign in 269 of the 270 that were over 3%. HSE06 was about 2% off, and PBEsol and RPBE 3 to 4% too low."], "members": [{"member": "-1", "note": "In r²SCAN it lies 23% above the host's phonon bands. The light atom with the largest share is N (87%), which is nearest to Mo at 2.02 Å and Mo at 2.02 Å.", "r²SCAN": 586.0, "HSE06": 595.0, "PBEsol": 572.0, "RPBE": 564.0}, {"member": "0", "note": "In r²SCAN it lies 26% above the host's phonon bands. The light atom with the largest share is N (87%), which is nearest to Mo at 2.00 Å and Mo at 2.01 Å.", "r²SCAN": 598.0, "HSE06": 613.0, "PBEsol": 584.0, "RPBE": 576.0}], "agreement": {"margin": 10.0, "all methods": {"on_each_member's_sign": {"agree": 2, "disagree": 0}, "on_each_pair's_order": {"agree": 1, "disagree": 0}}, "HSE06 against r²SCAN": {"on_each_member's_sign": {"agree": 2, "disagree": 0}, "on_each_pair's_order": {"agree": 1, "disagree": 0}, "mean_difference": 12.0, "mean_absolute_difference_as_percent_of_the_mean_size": 2.0, "mean_absolute_difference_in_changes_between_members_as_percent_of_their_mean_size": 50.0}, "PBEsol against r²SCAN": {"on_each_member's_sign": {"agree": 2, "disagree": 0}, "on_each_pair's_order": {"agree": 1, "disagree": 0}, "mean_difference": -14.0, "mean_absolute_difference_as_percent_of_the_mean_size": 2.4, "mean_absolute_difference_in_changes_between_members_as_percent_of_their_mean_size": 0.0}, "RPBE against r²SCAN": {"on_each_member's_sign": {"agree": 2, "disagree": 0}, "on_each_pair's_order": {"agree": 1, "disagree": 0}, "mean_difference": -22.0, "mean_absolute_difference_as_percent_of_the_mean_size": 3.7, "mean_absolute_difference_in_changes_between_members_as_percent_of_their_mean_size": 0.0}}}]}